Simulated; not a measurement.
{"title": "Ordered monolayers of R–PO(OH)₂ (R = undec-10-enyl) on bare Ni(111)", "method": "Plane-wave PAW DFT in VASP 6.6.1, at 0 K with no vibrations. rev-vdW-DF2 relaxed the structures, and r²SCAN+rVV10, optB88-vdW and BEEF-vdW are single points on those. The three vdW-DFs use VASP's recommended PAW datasets at 500 eV, and r²SCAN+rVV10 harder ones at 600 eV. The single points have real-space projectors, a dipole correction and on a metal a finer mesh of k-points than the relaxations. Smearing is Gaussian, of 0.15 eV on a metal and otherwise 0.03, and energies are extrapolated to none. At each density, rigid molecules with extended chains were packed from random starts, the learned potential PET-MAD-S with D3 relaxed and varied the best of those, and DFT relaxed the lowest few. The free molecule is the lowest of up to four conformers, with its chain extended. A second search on the potential began from the lowest arrangements of the heads and their protons that it had found with ethyl tails. The face is a ferromagnet, with collinear spins.", "known_errors": "This kind of calculation missed our marks against measured monolayers, each of which was compared at its measured density, or else at the one with the lowest energy per molecule. For 33 layers the change of work function was off by 0.5 to 0.6 eV (69 to 87%, by the functional), mostly too negative, which is about as poor as guessing one value. Only 8 of those were measured from a clean face, and there rev-vdW-DF2 was off by 0.4 eV (56%). The tilts of 22 were off by 23° (109%), mostly too large. The thicknesses of 13 were off by 18%, and the densities of 18 by 19%, both mostly too small. The energies are unchecked. A second, harder search of 55 random layers found a packing over 0.1 eV lower for 3 of them, by up to 0.3 eV (16%). It moved their changes of work function, which depend strongly on the packing, by about 0.14 eV (12%) on average, and by up to 1.6 eV. Finer k-points moved 16 layers' energies by at most 0.02 eV (0.3% on average). The layer is a perfect crystal with at most three molecules in its cell, on a flat face. So small a cell can space the heads unevenly, which overstates a layer's crowding. A real layer has disordered chains, domains and pinholes, and may rebuild the face, as thiolates do on Cu, Ag and Au by binding adatoms. The search started from the stated form of the head, with acidic protons free to move, so another form may be lower. No barrier to forming the layer, or to its falling apart, was calculated. The energies leave out the entropy that a gas loses on binding, and any solvent, so they don't by themselves say which density forms. ", "face": {"name": "bare Ni(111)", "made": "The slab was cut from the bulk crystal, with 4 atomic layers. The lowest 2 are held at the bulk's places. It keeps the lattice constants of r²SCAN+rVV10, and was relaxed again in each layer's own cell."}, "molecule": {"formula": "C₁₁H₂₃O₃P", "smiles": "OP(=O)(O)CCCCCCCCCC=C", "R": "undec-10-enyl"}, "equation": "R–PO(OH)₂ → RPO₃H* + ½ H₂", "notation": "* marks what is on the face, and a negative energy is downhill from the clean face and the gas. A tilt is from the face's normal, and the thickness runs from the clean face's highest atom to each molecule's highest, both other than H, and is averaged over the cell's molecules. The change of work function is that of the vacuum level over the face, against that under the slab. The change of moment is the whole cell's spin less the clean slab's, and is uncertain by about 0.2 μB, a third of a thiolate's.", "layers": [{"molecules_per_nm²": 4.81, "area_per_molecule_Å²": 20.8, "molecules_in_the_cell": 1, "k_points": "8×10, and 6×7 in r²SCAN+rVV10", "energy_of_the_equation_per_molecule_eV": {"rev-vdW-DF2": -2.28, "r²SCAN+rVV10": -2.68, "optB88-vdW": -2.77, "BEEF-vdW": -1.77}, "energy_per_area_in_rev-vdW-DF2_eV_per_nm²": -11.0, "change_of_work_function_eV": {"rev-vdW-DF2": -0.93, "r²SCAN+rVV10": -0.81, "optB88-vdW": -0.89, "BEEF-vdW": -0.74}, "change_of_moment_per_molecule_μB": {"rev-vdW-DF2": 0.2, "r²SCAN+rVV10": 0.1, "optB88-vdW": 0.2, "BEEF-vdW": 0.2}, "work_function_of_the_clean_slab_eV": {"rev-vdW-DF2": 5.36, "r²SCAN+rVV10": 5.02, "optB88-vdW": 5.39, "BEEF-vdW": 5.28}, "tilt_of_each_tail_degrees": [19], "thickness_Å": 16.2, "gauche_bonds_within_the_cell's_tails": 0, "each_molecule's_bonds_to_the_face_Å": ["O–Ni 1.94, O–Ni 2.01"], "packings_relaxed_with_the_potential": 235, "DFT's_other_packings_above_it_eV_per_molecule": [0.11, 0.13]}, {"molecules_per_nm²": 3.85, "area_per_molecule_Å²": 26.0, "molecules_in_the_cell": 1, "k_points": "7×10, and 5×8 in r²SCAN+rVV10", "energy_of_the_equation_per_molecule_eV": {"rev-vdW-DF2": -2.2, "r²SCAN+rVV10": -2.63, "optB88-vdW": -2.7, "BEEF-vdW": -1.61}, "energy_per_area_in_rev-vdW-DF2_eV_per_nm²": -8.5, "change_of_work_function_eV": {"rev-vdW-DF2": -0.87, "r²SCAN+rVV10": -0.79, "optB88-vdW": -0.83, "BEEF-vdW": -0.71}, "change_of_moment_per_molecule_μB": {"rev-vdW-DF2": 0.2, "r²SCAN+rVV10": 0.2, "optB88-vdW": 0.2, "BEEF-vdW": 0.2}, "work_function_of_the_clean_slab_eV": {"rev-vdW-DF2": 5.37, "r²SCAN+rVV10": 5.0, "optB88-vdW": 5.39, "BEEF-vdW": 5.28}, "tilt_of_each_tail_degrees": [47], "thickness_Å": 12.5, "gauche_bonds_within_the_cell's_tails": 0, "each_molecule's_bonds_to_the_face_Å": ["O–Ni 1.97, O–Ni 1.98"], "packings_relaxed_with_the_potential": 232, "DFT's_other_packings_above_it_eV_per_molecule": [0.03, 0.03]}, {"molecules_per_nm²": 3.21, "area_per_molecule_Å²": 31.2, "molecules_in_the_cell": 1, "k_points": "6×10, and 4×7 in r²SCAN+rVV10", "energy_of_the_equation_per_molecule_eV": {"rev-vdW-DF2": -2.25, "r²SCAN+rVV10": -2.67, "optB88-vdW": -2.74, "BEEF-vdW": -1.64}, "energy_per_area_in_rev-vdW-DF2_eV_per_nm²": -7.2, "change_of_work_function_eV": {"rev-vdW-DF2": -0.8, "r²SCAN+rVV10": -0.75, "optB88-vdW": -0.77, "BEEF-vdW": -0.65}, "change_of_moment_per_molecule_μB": {"rev-vdW-DF2": 0.3, "r²SCAN+rVV10": 0.1, "optB88-vdW": 0.3, "BEEF-vdW": 0.3}, "work_function_of_the_clean_slab_eV": {"rev-vdW-DF2": 5.37, "r²SCAN+rVV10": 5.01, "optB88-vdW": 5.39, "BEEF-vdW": 5.28}, "tilt_of_each_tail_degrees": [58], "thickness_Å": 10.7, "gauche_bonds_within_the_cell's_tails": 0, "each_molecule's_bonds_to_the_face_Å": ["O–Ni 1.95, O–Ni 1.98"], "packings_relaxed_with_the_potential": 239, "DFT's_other_packings_above_it_eV_per_molecule": [0.12]}], "between_the_densities": {"molecules_per_nm²_with_the_lowest_energy_per_molecule": {"rev-vdW-DF2": 4.81, "r²SCAN+rVV10": 4.81, "optB88-vdW": 4.81, "BEEF-vdW": 4.81}, "one_density_is_within_0.05_eV_of_the_lowest_in_every_method": true, "energy_of_each_added_molecule_eV": {"from 3.21 to 3.85 per nm²": {"rev-vdW-DF2": -2.0, "r²SCAN+rVV10": -2.4, "optB88-vdW": -2.5, "BEEF-vdW": -1.5}, "from 3.85 to 4.81 per nm²": {"rev-vdW-DF2": -2.6, "r²SCAN+rVV10": -2.9, "optB88-vdW": -3.1, "BEEF-vdW": -2.4}}, "note": "An added molecule's energy is a small difference between two layers, which magnifies their errors several times."}, "structure_of_one_layer": {"molecules_per_nm²": 4.81, "cell_Å": [[-4.901, 0.0, 0.0], [0.0, -4.244, 0.0], [0.0, 0.0, 42.0]], "atoms_Å": ["Ni -2.45 -2.83 1.00 held", "Ni -1.23 -3.54 3.00 held", "Ni -4.88 0.01 5.04", "Ni -3.64 -0.71 7.07", "Ni 0.00 -2.83 1.00 held", "Ni -3.68 -3.54 3.00 held", "Ni -2.45 -0.01 4.99", "Ni -1.21 -0.71 6.95", "Ni -1.23 -0.71 1.00 held", "Ni 0.00 -1.41 3.00 held", "Ni -3.69 -2.12 5.05", "Ni -2.44 -2.84 6.97", "Ni -3.68 -0.71 1.00 held", "Ni -2.45 -1.41 3.00 held", "Ni -1.22 -2.13 5.01", "Ni -4.92 -2.82 7.15", "O -3.20 -0.42 8.94", "P -4.19 0.28 9.88", "O -5.02 1.37 9.15", "O -5.19 -0.75 10.54", "C -3.25 0.99 11.26", "C -4.02 1.24 12.56", "C -3.12 1.84 13.64", "C -3.88 2.16 14.93", "C -2.99 2.75 16.03", "C -3.77 3.09 17.30", "C -2.90 3.66 18.42", "C -3.70 4.01 19.68", "C -2.83 4.54 20.83", "C -3.65 4.94 22.03", "C -3.57 4.36 23.23", "H -5.25 -1.61 9.97", "H -2.79 1.91 10.87", "H -2.42 0.27 11.42", "H -4.87 1.91 12.37", "H -4.45 0.28 12.92", "H -2.29 1.15 13.85", "H -2.66 2.77 13.25", "H -4.71 2.86 14.71", "H -4.36 1.23 15.31", "H -2.18 2.04 16.27", "H -2.50 3.66 15.65", "H -4.28 2.18 17.67", "H -4.58 3.81 17.06", "H -2.11 2.93 18.68", "H -2.37 4.57 18.06", "H -4.26 3.12 20.03", "H -4.47 4.77 19.43", "H -2.26 5.42 20.47", "H -2.09 3.78 21.12", "H -4.37 5.75 21.87", "H -2.88 3.54 23.43", "H -4.21 4.68 24.06"]}, "run_times": ["rev-vdW-DF2 relaxation of a molecule in VASP, with the learned potential PET-MAD-S choosing the steps, 3 runs (38 atoms): 414 to 546 s each on 32 vCPUs (AMD EPYC, Intel Xeon).", "single points of a molecule in VASP, in rev-vdW-DF2, optB88-vdW, BEEF-vdW (38 atoms): 464 s on 32 vCPUs (AMD EPYC).", "single points of a molecule in VASP, in r²SCAN+rVV10 (38 atoms): 563 s on 32 vCPUs (AMD EPYC).", "rev-vdW-DF2 relaxation of a molecule in VASP, with the learned potential PET-MAD-S choosing the steps (2 atoms): 160 s on 8 vCPUs (AMD EPYC).", "single points of a molecule in VASP, in rev-vdW-DF2, optB88-vdW, BEEF-vdW (2 atoms): 206 s on 8 vCPUs (AMD EPYC).", "single points of a molecule in VASP, in r²SCAN+rVV10 (2 atoms): 183 s on 8 vCPUs (AMD EPYC).", "search over packings with the learned potential PET-MAD-S and D3, 18 runs (28 to 61 atoms): 119 to 798 s each on 16 vCPUs (AMD EPYC, Intel Xeon).", "rev-vdW-DF2 relaxation in VASP, with the learned potential PET-MAD-S choosing the steps, 9 runs (53 to 61 atoms): 6,014 to 17,711 s each on 32 vCPUs (AMD EPYC).", "rev-vdW-DF2 relaxation in VASP, with the learned potential PET-MAD-S choosing the steps, 8 runs (16 to 24 atoms): 1,528 to 2,509 s each on 16 vCPUs (AMD EPYC).", "single points in VASP, in rev-vdW-DF2, optB88-vdW, BEEF-vdW, with spin, 10 runs (16 to 61 atoms): 2,346 to 9,185 s each on 32 vCPUs (AMD EPYC, Intel Xeon).", "single points in VASP, in r²SCAN+rVV10, with spin, 6 runs (16 to 61 atoms): 3,014 to 14,520 s each on 32 vCPUs (AMD EPYC, Intel Xeon)."]}